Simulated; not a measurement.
{"formula": "Ag2TiF6", "space_group": "P-31m", "property": "infrared spectrum", "method": {"name": "r²SCAN, from the harmonic vibrations at Γ and the Born charges", "program": "dft", "known_error": "In our tests of r²SCAN on 200 measured infrared and Raman lines of 41 crystals, half of the frequencies were within 1.6% and nine in ten within 7%, soft ones worst, but no intensity was compared with a measurement."}, "notes": ["By symmetry, the optical modes are 2A1g + 4Eg, seen in Raman spectra alone; 3A2u + 4Eu, seen in infrared spectra alone; and A1u + 2A2g, seen in neither.", "Only a few kinds of bond are examined in naming a mode's motion, so it may also stretch others.", "The lines are at their harmonic, transverse frequencies, and a negative one is imaginary. Stability away from Γ wasn't calculated. Intensities are areas, averaged over directions and for a mole of the formula as it's written. A relative one has the largest as 100, and is null where symmetry forbids the line. Brackets give the direction of the field that is absorbed. Only the main shares of the kinetic energy are given.", "The remaining notes are on the crystal's structure and ground state.", "r²SCAN puts Cu's and Ag's filled d levels too high, so such a compound's gap is typically 1 to 2 eV too narrow, and can close."], "caution": "Some of these results are doubtful; see the notes after them.", "values": {"infrared_active_lines": 7, "strongest_line_cm-1": 503, "its_intensity_km_per_mol": 2128, "total_intensity_km_per_mol": 3983, "highest_polar_longitudinal_frequency_cm-1": 668, "lines": [{"frequency_cm-1": -15, "symmetry": "A2g", "relative_intensity": null, "raman_active": false, "kinetic_energy": "Ag 79%, F 21%"}, {"frequency_cm-1": 49, "symmetry": "Eg", "relative_intensity": null, "raman_active": true, "kinetic_energy": "F 54%, Ag 46%"}, {"frequency_cm-1": 101, "symmetry": "Eu (⊥ c)", "relative_intensity": 7, "raman_active": false, "kinetic_energy": "F 61%, Ag 31%"}, {"frequency_cm-1": 117, "symmetry": "A2u (∥ c)", "relative_intensity": 8, "raman_active": false, "kinetic_energy": "F 58%, Ag 38%"}, {"frequency_cm-1": 121, "symmetry": "Eg", "relative_intensity": null, "raman_active": true, "kinetic_energy": "Ag 54%, F 46%"}, {"frequency_cm-1": 159, "symmetry": "A2g", "relative_intensity": null, "raman_active": false, "kinetic_energy": "F 79%, Ag 21%", "motion": "turns TiF₆ groups"}, {"frequency_cm-1": 174, "symmetry": "Eu (⊥ c)", "relative_intensity": 4, "raman_active": false, "kinetic_energy": "F 85%", "motion": "bends TiF₆ groups"}, {"frequency_cm-1": 221, "symmetry": "A1u", "relative_intensity": null, "raman_active": false, "kinetic_energy": "F 100%", "motion": "bends TiF₆ groups"}, {"frequency_cm-1": 258, "symmetry": "A2u (∥ c)", "relative_intensity": 1, "raman_active": false, "kinetic_energy": "F 56%, Ti 40%", "motion": "bends TiF₆ groups"}, {"frequency_cm-1": 266, "symmetry": "Eg", "relative_intensity": null, "raman_active": true, "kinetic_energy": "F 100%", "motion": "bends TiF₆ groups"}, {"frequency_cm-1": 267, "symmetry": "A1g", "relative_intensity": null, "raman_active": true, "kinetic_energy": "F 100%", "motion": "bends TiF₆ groups"}, {"frequency_cm-1": 274, "symmetry": "Eu (⊥ c)", "relative_intensity": 5, "raman_active": false, "kinetic_energy": "F 70%, Ti 29%", "motion": "bends TiF₆ groups"}, {"frequency_cm-1": 448, "symmetry": "Eg", "relative_intensity": null, "raman_active": true, "kinetic_energy": "F 100%", "motion": "stretches Ti–F antisymmetrically"}, {"frequency_cm-1": 503, "symmetry": "Eu (⊥ c)", "relative_intensity": 100, "raman_active": false, "kinetic_energy": "F 54%, Ti 46%", "motion": "stretches Ti–F antisymmetrically"}, {"frequency_cm-1": 519, "symmetry": "A2u (∥ c)", "relative_intensity": 62, "raman_active": false, "kinetic_energy": "F 56%, Ti 44%", "motion": "stretches Ti–F antisymmetrically"}, {"frequency_cm-1": 596, "symmetry": "A1g", "relative_intensity": null, "raman_active": true, "kinetic_energy": "F 100%", "motion": "stretches Ti–F symmetrically"}]}, "structure": {"cell": {"a": 5.503, "c": 4.952}, "sites": [["Ag", "2c", "1/3", "2/3", 0], ["Ti", "1b", 0, 0, 0.5], ["F", "6k", 0.2787, 0, 0.2814]], "relaxed_in": "r²SCAN", "starting_structure": "a guess, made by putting other elements into another crystal's structure, and relaxing or resizing it with learned potentials"}, "ground_state": {"method": "r²SCAN", "program": "dft", "energy_above_hull_meV_per_atom": 0, "magnetic_order": "none"}, "notes_on_the_results": {"notes": ["The Born charges, as means over directions and each element's atoms, are 1.41 for Ag, 5.12 for Ti and −1.32 for F. A line's dipole needn't follow from the mean Born charges, since their principal values run from −2.51 to −0.62 for F.", "The lowest vibration at Γ, at 15i cm⁻¹, is too near zero to tell whether the crystal would distort."]}, "run_times": {"this_property": ["r²SCAN DFPT Γ-point phonons, permittivity and Born charges with their ground state (9 atoms, 80 k-points, further k-points of its own for the field's response): 21 s on 16 vCPUs (Intel Xeon)."]}}